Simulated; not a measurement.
{"formula": "Li3Ge3P7", "space_group": "P2_1/m", "property": "band gap", "method": {"name": "HSE06, without phonons or spin–orbit coupling, but for the values that name the coupling", "program": "dft", "known_error": "In our tests on 150 semiconductors to which it gave 1 to 4 eV, HSE06 missed the measured gap by 0.3 eV on average, and was up to about 1 eV too narrow in ionic ones."}, "notes": ["Coordinates of k are in the reciprocal axes of the conventional cell."], "structure": {"cell": {"a": 6.51, "b": 7.405, "c": 10.884, "beta": 102.95}, "sites": [["Li", "2e", 0.1141, 0.25, 0.4767], ["Li", "2e", 0.6647, 0.25, 0.5657], ["Li", "2e", 0.7822, 0.25, 0.8428], ["Ge", "2e", 0.2457, 0.25, 0.2341], ["Ge", "4f", 0.2395, 0.0004, 0.7592], ["P", "2e", 0.1865, 0.25, 0.0132], ["P", "2e", 0.383, 0.25, 0.6839], ["P", "2e", 0.6118, 0.25, 0.3247], ["P", "4f", 0.1194, 0.505, 0.3112], ["P", "4f", 0.3259, 0.5131, 0.9819]], "relaxed_in": "r²SCAN", "starting_structure": "a guess, made by putting other elements into another crystal's structure, and relaxing or resizing it with learned potentials"}, "values": {"band_gap_eV": 1.32, "gap_type": "indirect", "valence_top_at": "zone-boundary point k = (0, 0, 0.5)", "conduction_bottom_at": "zone-boundary point k = (0.5, 0, −0.5)", "least_direct_gap_eV": 1.47, "least_direct_gap_at": "zone-boundary point k = (0.5, 0, −0.5)", "band_gap_with_spin_orbit_eV": 1.32}, "ground_state": {"method": "r²SCAN", "program": "dft", "energy_above_hull_meV_per_atom": 6, "band_gap_eV": 0.87, "magnetic_order": "none"}, "notes_on_the_results": {"notes": ["Spin–orbit coupling doesn't change the gap in r²SCAN on this structure, and so is taken not to change HSE06's."]}, "run_times": {"this_property": ["HSE06 single point with band energies (26 atoms, 36 k-points, bands at 4 k-points): 31 s on 32 vCPUs (Intel Xeon).", "r²SCAN+SOC single point with band energies (26 atoms, 36 k-points, with a search for the band edges over many further k-points): 38 s on 16 vCPUs (Intel Xeon).", "Together these used 27 vCPU-minutes.", "Of these, the runs added for a study of the band edges with spin–orbit coupling (methods run: r²SCAN+SOC) used 10 vCPU-minutes.", "A calculation may also rest on runs that weren't added for it."]}}